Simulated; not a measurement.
{"formula": "La3AuAl3", "space_group": "C2/m", "property": "plasma frequency and Fermi velocity", "method": {"name": "r²SCAN", "program": "The DFT code and BoltzTraP2 26.3.1", "known_error": "In our tests on 28 metals, its plasma frequencies missed the measured ones by 13% in the median and were mostly too high, most of all in the magnets Fe and FeSn, at 1.7 and 2.6 times the measured."}, "notes": ["BoltzTraP2 interpolated the bands from 1178 irreducible k-points. The sums over the Fermi surface are at 300 K, without spin–orbit coupling. The plasma frequency is Drude's, unscreened. All electrons are taken to have one mean free path λ, which isn't calculated. Correlations that make electrons heavier are left out."], "structure": {"cell": {"a": 11.209, "b": 4.71, "c": 15.424, "beta": 112.26}, "sites": [["La", "4i", 0.039, 0, 0.3805], ["La", "4i", 0.1043, 0, 0.9237], ["La", "4i", 0.2494, 0, 0.2341], ["Au", "4i", 0.2453, 0, 0.6047], ["Al", "4i", 0.3656, 0, 0.4642], ["Al", "4i", 0.3975, 0, 0.9213], ["Al", "4i", 0.4536, 0, 0.7678]], "relaxed_in": "r²SCAN", "starting_structure": "a guess, made by putting other elements into a known structure and scaling its cell"}, "values": {"plasma_frequency_eV": 1.94, "rms_fermi_velocity_1e5_m_per_s": 2.37, "resistivity_times_mean_free_path_1e-16_ohm_m2": 34.1, "lowest_plasma_frequency_eV": 1.68, "highest_plasma_frequency_eV": 2.13, "resistivity_times_mean_free_path_along_best_axis_1e-16_ohm_m2": 27.9, "resistivity_times_mean_free_path_along_worst_axis_1e-16_ohm_m2": 43.3}, "ground_state": {"method": "r²SCAN", "program": "dft", "energy_above_hull_meV_per_atom": 60, "magnetic_order": "none"}, "notes_on_the_results": {"notes": ["The plasma frequency is 2.13 eV at 7° from a, 1.99 along b and 1.68 at 7° from the normal to the ab plane, with a root mean square of 1.94. On their own k-mesh, these sums have 0.69 states per eV and atom at the Fermi level.", "The resistivity times λ is 27.9 × 10⁻¹⁶ Ω m² at 6° from a, 34.3 along b and 43.3 at 6° from the normal to the ab plane, with a harmonic mean of 34.1."]}, "run_times": {"this_property": ["r²SCAN single point with band energies, 7 runs (14 atoms, 144 k-points): from 20 s (bands at 64 k-points) to 99 s (bands at 1,178 k-points) on 16 vCPUs (AMD EPYC), summing to 5.8 min.", "BoltzTraP2, band interpolation and Boltzmann transport, 4 runs (14 atoms, 9 bands): from 3 s (64 irreducible k-points) to 9 s (1,178 irreducible k-points) on 4 vCPUs (AMD EPYC), summing to 20 s.", "Together these used 94 vCPU-minutes."]}}